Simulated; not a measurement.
{"series": "Interstitials at the ⟨100⟩ edge dislocation in Ta", "what_changes": "the defect", "about": "These values are gathered from the members' own records, and the series may have further members that aren't given here. A pair of members is compared in the methods that have both. The methods disagree on it if two put it in opposite orders, each by more than any stated margin, and it's otherwise too close to tell if one is within that margin. Signs are counted likewise. A percentage is null where the mean size is within the margin. Agreement between methods doesn't show that they're right.", "quantities": [{"quantity": "the binding energy at the best place found, in eV (positive for attraction)", "methods_and_checks": ["Plane-wave PAW DFT, on periodic arrays of dislocations 1 to 4 nm apart. PBEsol relaxed the structures, or RPBE those of Fe, Co and Ni, and the other methods are single points. This kind of calculation narrowly missed its check against measurements. r²SCAN gave 9 of 13 bindings within a factor of 1.5 (median error 18%), while H in Al, N in Fe, O in Ta and Ag in Al were 36 to 70% too weak. Differences between like cases had 13 of 16 signs right, but a median error of 53%, where 50% was allowed. That covers only the hosts Al, Fe, Ni, Cu, Ag, Ta and W."], "members": [{"member": "H", "PBEsol": 0.29, "r²SCAN": 0.28, "RPBE": 0.27}, {"member": "He", "PBEsol": 1.51, "r²SCAN": 1.5, "RPBE": 1.64}, {"member": "B", "PBEsol": 2.26, "r²SCAN": 2.21, "RPBE": 2.02}, {"member": "C", "PBEsol": 1.03, "r²SCAN": 0.94, "RPBE": 0.81}, {"member": "N", "PBEsol": 0.62, "r²SCAN": 0.52, "RPBE": 0.53}, {"member": "O", "PBEsol": 0.8, "r²SCAN": 0.72, "RPBE": 0.84}, {"member": "F", "PBEsol": 1.79, "r²SCAN": 1.66, "RPBE": 1.74}, {"member": "S", "PBEsol": 2.85, "r²SCAN": 2.73, "RPBE": 2.58}, {"member": "Cl", "PBEsol": 2.84, "r²SCAN": 2.77, "RPBE": 2.77}, {"member": "Ta", "note": "Its record lists doubts.", "PBEsol": 5.3, "r²SCAN": 5.12, "RPBE": 5.04}], "agreement": {"margin": 0.03, "all methods": {"on_each_member's_sign": {"agree": 10, "disagree": 0}, "on_each_pair's_order": {"agree": 43, "disagree": 0, "too_close_to_tell": 2}}, "r²SCAN against PBEsol": {"on_each_member's_sign": {"agree": 10, "disagree": 0}, "on_each_pair's_order": {"agree": 44, "disagree": 0, "too_close_to_tell": 1}, "mean_difference": -0.084, "mean_absolute_difference_as_percent_of_the_mean_size": 4.4, "mean_absolute_difference_in_changes_between_members_as_percent_of_their_mean_size": 3.8}, "RPBE against PBEsol": {"on_each_member's_sign": {"agree": 10, "disagree": 0}, "on_each_pair's_order": {"agree": 43, "disagree": 0, "too_close_to_tell": 2}, "mean_difference": -0.105, "mean_absolute_difference_as_percent_of_the_mean_size": 7.2, "mean_absolute_difference_in_changes_between_members_as_percent_of_their_mean_size": 9.8}}}]}